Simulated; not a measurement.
{"series": "Co clusters on Si(111), with one H on each top Si atom", "what_changes": "the number of atoms", "about": "These values are gathered from the members' own records, and the series may have further members that aren't given here. A pair of members is compared in the methods that have both. The methods disagree on it if two put it in opposite orders, each by more than any stated margin, and it's otherwise too close to tell if one is within that margin. Signs are counted likewise. A percentage is null where the mean size is within the margin. Agreement between methods doesn't show that they're right.", "quantities": [{"quantity": "energy per atom over the bulk metal, in eV", "methods_and_checks": ["Slab DFT in our DFT code, on the lowest flat and heaped clusters that a search with learned potentials and DFT found. Each semilocal method relaxed those, and any hybrid's or VASP's values are single points. A positive binding is a gain. One that breaks or much stretches a bond of the slab counts as reacted, and is used only where no other was found, or where most clusters react. A cluster is heaped if an atom sits on top of others, or stands over 1.2 Å above one and clearly further from the slab, so an upright one counts. Any other is called flat, and can be tilted, puckered or even three-dimensional. Either may be a saddle. This method missed our own marks against measurements. In r²SCAN+rVV10, dimers' binding on metals had a median error of 47% (0.09 eV; always guessing the measured median gives 34%), too strong in 6 of 14, with the right sign in 10 of 11 changes over 0.1 eV. Lone atoms' binding, nearly all on metals, had a median error of 26% (0.53 eV; always guessing the measured median gives 15%), too strong in 21 of 26, with the right sign in 48 of 62 changes over 0.1 eV. Whether the flat cluster of six is the lower gave the observed wetting in 50 of 59 pairs, and wrongly said 'wets' in 9 and 'does not wet' in 0, while guessing that metals alone are wetted gets 50. No nitride, silica or passivated face was among these. The search can miss a form's lowest cluster, and the slab, its mesh or a sheet's cell can be too small. A search of twice the effort from another seed, on 25 random pairs whose surface mostly stays intact, ended over 0.1 eV lower for 8 of 129 structures and as much higher for 1 (by at most 1.2 eV, or 11% of that one's binding against free atoms). It found 6 forms that the first hadn't, and missed 3. With a denser mesh (and a metal one layer thicker) or a wider sheet, the binding per atom of 12 clusters of four against free atoms moved by at most 0.09 eV (2%). Heaped less flat moved by at most 0.11 eV (10% of its mean size), but for one case whose new search missed the lowest heap, by 2.0 eV."], "members": [{"member": "2 atoms", "note": "The cluster that the energies use lies wholly beneath the slab's top layer, so they say nothing of how the metal binds to this surface or wets it. The surface reacts, and a lower structure may well have been missed.", "r²SCAN+rVV10": 1.46, "PBEsol": 0.97, "rev-vdW-DF2": 1.33}, {"member": "3 atoms", "note": "The cluster that the energies use lies wholly beneath the slab's top layer, so they say nothing of how the metal binds to this surface or wets it. The surface reacts, and a lower structure may well have been missed.", "r²SCAN+rVV10": 1.28, "PBEsol": 0.73, "rev-vdW-DF2": 1.02}], "agreement": {"margin": 0.04, "all methods": {"on_each_member's_sign": {"agree": 2, "disagree": 0}, "on_each_pair's_order": {"agree": 1, "disagree": 0}}, "PBEsol against r²SCAN+rVV10": {"on_each_member's_sign": {"agree": 2, "disagree": 0}, "on_each_pair's_order": {"agree": 1, "disagree": 0}, "mean_difference": -0.52, "mean_absolute_difference_as_percent_of_the_mean_size": 38.0, "mean_absolute_difference_in_changes_between_members_as_percent_of_their_mean_size": 33.3}, "rev-vdW-DF2 against r²SCAN+rVV10": {"on_each_member's_sign": {"agree": 2, "disagree": 0}, "on_each_pair's_order": {"agree": 1, "disagree": 0}, "mean_difference": -0.195, "mean_absolute_difference_as_percent_of_the_mean_size": 14.2, "mean_absolute_difference_in_changes_between_members_as_percent_of_their_mean_size": 72.2}}}]}